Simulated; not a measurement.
{"series": "Pairs of Be on a site of Ga with a defect between the sites in β-Ga2O3, at the charge +1", "what_changes": "the partner", "about": "These values are gathered from the members' own records, and the series may have further members that aren't given here. A pair of members is compared in the methods that have both. The methods disagree on it if two put it in opposite orders, each by more than any stated margin, and it's otherwise too close to tell if one is within that margin. Signs are counted likewise. A percentage is null where the mean size is within the margin. Agreement between methods doesn't show that they're right.", "quantities": [{"quantity": "the relaxation volume with the Fermi level tied to the conduction band's edge, in Å³", "methods_and_checks": ["Plane-wave PAW DFT, from supercells' stresses, with each method on its own lattice. Against measurements, and as a share of their mean size, HSE06 missed the volumes of 12 dopants in Si, Ge, GaAs and diamond by 20% on average, the pressure shifts of 16 levels in Si, Ge, GaAs and InP by 19%, and the traceless dipoles of 6 defects in Si and diamond by 26%, with every clear sign right. Most of those levels' shifts are largely the band's own. No other host was checked, and so no oxide or nitride."], "members": [{"member": "an interstitial H", "HSE06": 3.2, "DD-r²SCAN": 3.5, "r²SCAN": 2.5}, {"member": "an interstitial Li", "HSE06": 9.1, "DD-r²SCAN": 9.0, "HSEsol": 8.9}], "agreement": {"margin": 0.7, "all methods": {"on_each_member's_sign": {"agree": 2, "disagree": 0}, "on_each_pair's_order": {"agree": 1, "disagree": 0}}, "DD-r²SCAN against HSE06": {"on_each_member's_sign": {"agree": 2, "disagree": 0}, "on_each_pair's_order": {"agree": 1, "disagree": 0}, "mean_difference": 0.1, "mean_absolute_difference_as_percent_of_the_mean_size": 3.3, "mean_absolute_difference_in_changes_between_members_as_percent_of_their_mean_size": 6.8}}}]}